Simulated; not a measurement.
{"reaction": "WBr5 + Al(C2H5)3 → W(C2H5)Br4 + Al(C2H5)2Br", "what": "Exchange of ligands in the gas: Br on W changes places with C2H5 on the Al of Al(C2H5)3.", "about": "One reaction of two uncharged molecules in the gas. The first is a precursor for atomic layer or chemical vapour deposition, a fragment of one or the product of its earlier exchanges, and the other a co-reactant, etchant, by-product or radical that it may meet. Such reactions run where doses overlap, and are only analogues of those on a surface. The reaction was listed by rule, so the same pair may react faster in another way, and its molecules may never have been made. Each is taken as a monomer, though some, such as BH3 and many of Al's, dimerise. Formulas show which atoms are joined, and no multiple bonds.", "method": {"program": "PySCF 2.15.1, in Gaussian basis sets with density fitting. Elements beyond Kr have scalar-relativistic core potentials, and lighter ones no relativity.", "search": "The learned potential OrbMol-v2 searched each molecule's shapes, conformers and spins. It sought the path from random guesses with the bonds half made, and by drawing the free molecules together, and followed each saddle down on both sides. Isomers of one complex are taken to interconvert freely.", "structures": "The lowest few forms of each molecule and the lowest path's saddles were relaxed in ωB97X-D3(BJ), in def2-TZVP with def2-SVP on C and H. So were that path's intermediates, and the reactants' complex and the deepest one where the potential binds them by over 34 kJ/mol, in one whole spin. That functional also gave the harmonic vibrations (by finite differences), the dipoles, the Mayer bond orders and the Hirshfeld charges, whose free atoms are spherical, spin-restricted Hartree–Fock ones. A structure that is marked as repeated is ωB97X-V's instead, as are its vibrations.", "energies": "Single points on those structures in def2-TZVPD, with no counterpoise correction. ωB97M-V is the main method, and each molecule has the spin that is lowest in it. Open shells are unrestricted, and so is a singlet saddle, pair's complex or molecule with a partly filled d shell, where ωB97X-D3(BJ) finds that lower. Those states were tested for stability only in that functional, from which the others start. The d⁰ molecules of Cr, Ru and Os were tested too, unless a doubt says otherwise, but are taken as open shells only where all four functionals prefer that by 8 kJ/mol or more, since exact exchange favours it. Other singlet molecules are restricted and untested. r²SCAN has no exact exchange, and usually puts barriers too low. Spin–orbit coupling is left out, but for the levels of free O, OH and halogen atoms, which are from separate first-order PBE0 runs in our DFT code.", "thermal_terms": "Ideal gases at 1 bar, of rigid rotors with unscaled harmonic vibrations, each in one conformer. The entropy of modes under about 100 cm⁻¹ is damped by Grimme's formula. All the methods share these terms.", "rates": "Transition-state theory from the free reactants over each saddle, with Eckart's tunnelling. That is in series with their meeting, as hard spheres 5 Å across, and with the products' parting, by detailed balance with such a meeting (or for a single product, with its falling apart at kT/h). They're forward rates, in the limit of high pressure, with any complex in a steady state. An error of 10 kJ/mol changes one eightfold at 300 °C. The shared entropies' error can be tenfold too, and isn't in the spread."}, "known_errors": ["Against measurements on small molecules, ωB97M-V missed three of our five marks. Its reaction enthalpies are off by 7 kJ/mol on average (8%) in 27 cases with no transition metal, which passed, and by 20 (24%) in 14 with one, which missed. Its 16 rates of abstraction are off threefold on average, which passed. Its 12 other rates are off twentyfold, and their changes between like cases by 106%, which missed. The worst are its only two of transition metals: Ti(NMe2)4 with NH3 is ten million times too slow, for no known reason, and Fe(CO)4 with H2, which changes spin, 20,000 times too fast. Its 20 activation energies are off by 7 kJ/mol (42%), which missed. In that order CCSD(T), which lacks that Ti case, is off by 6%, 16%, elevenfold, eightfold and 21%. Four more cases have no calculated rate. Nearly all the rates are of silanes and germanes, and none is of Mo, W, Ru, Rh or Ir, nor of an exchange between centres, a silylation, an addition to an oxo or a transfer of O.", "In 47 random cases with a rate, most of them small, a separate search from other random starts gave one over ten times higher in 1 (2%), by 300,000 times, and over ten times lower in 2.", "DFT refines only the potential's lowest saddle for a stage, unless that fails. "], "molecules": {"WBr5": {"spin": "doublet", "reacting_bonds": ["W–Br 2.39 Å, order 1.20"], "charges_e": ["W +0.39"], "dipole_D": 1.19, "symmetry_number": 2}, "Al(C2H5)3": {"spin": "singlet", "reacting_bonds": ["Al–C 1.96 Å, order 1.03"], "charges_e": ["Al +0.57"], "dipole_D": 0.0, "symmetry_number": 3}, "W(C2H5)Br4": {"spin": "doublet", "reacting_bonds": ["W–C 2.10 Å, order 1.00"], "charges_e": ["W +0.41"], "dipole_D": 2.97, "symmetry_number": 1}, "Al(C2H5)2Br": {"spin": "singlet", "reacting_bonds": ["Al–Br 2.27 Å, order 1.12"], "charges_e": ["Al +0.54"], "dipole_D": 2.27, "symmetry_number": 2}}, "reaction_enthalpy_at_298_K_kJ_mol": {"ωB97M-V": -100.9, "PW6B95-D3(BJ)": -92.2, "PBE0-D3(BJ)": -92.6, "r²SCAN-D4": -87.5, "range": "13.4 kJ/mol, 14% of their mean size", "signs": "agree"}, "of_which_zero_point_kJ_mol": 5.1, "reaction_entropy_at_298_K_J_mol_K": -8.2, "ωB97M-V_reaction_free_energy_at_1_bar_kJ_mol": {"100 °C": -98.3, "200 °C": -98.3, "300 °C": -98.4, "400 °C": -98.6}, "paths": [{"whole_spin": "doublet", "tries": 88, "path": "The lowest found. A lower one may exist.", "stages": [{"repeated": "So it was repeated in ωB97X-V, which gave any structure and vibrations here.", "no_barrier": "On the potential the free reactants can fall together into the products' complex with no barrier. ωB97X-V single points at 27 places on that approach, from +1 to -95 kJ/mol over those molecules in their lowest spins (with the zero of the first run), show none over 4 kJ/mol, though one between two of them wouldn't show, and that functional and basis tend to bind more than ωB97M-V does."}], "lowest_complexes_found": [{"what": "the products' complex", "enthalpy_over_the_free_reactants_at_298_K_kJ_mol": {"ωB97M-V": -172.1, "PW6B95-D3(BJ)": -172.1, "PBE0-D3(BJ)": -167.0, "r²SCAN-D4": -151.3, "range": "20.8 kJ/mol, 13% of their mean size", "signs": "agree"}, "entropy_at_298_K_J_mol_K": -205.9, "parting": ["W–Br 2.68 Å, order 0.57", "Al–C 3.60 Å, order 0.00"], "forming": ["W–C 2.11 Å, order 1.14", "Al–Br 2.43 Å, order 0.63"], "other_bonds_between_the_two": ["W–H 2.31 Å, order 0.14", "Br–Al 2.46 Å, order 0.59"], "charge_on_the_first_reactants_atoms_e": 0.02, "spin_on_them": 1.01}, {"what": "the reactants' complex", "enthalpy_over_the_free_reactants_at_298_K_kJ_mol": {"ωB97M-V": -41.7, "PW6B95-D3(BJ)": -49.1, "PBE0-D3(BJ)": -44.0, "r²SCAN-D4": -40.5, "range": "8.6 kJ/mol, 20% of their mean size", "signs": "agree"}, "entropy_at_298_K_J_mol_K": -191.0, "parting": ["W–Br 2.49 Å, order 0.88", "Al–C 1.97 Å, order 1.02"], "forming": ["W–C 4.16 Å, order 0.00", "Al–Br 2.70 Å, order 0.30"], "charge_on_the_first_reactants_atoms_e": 0.32, "spin_on_them": 0.99}]}], "rates": {"no_saddle": "The methods enter only by the reaction's free energy, so their agreement says nothing of the rate's error.", "°C": [100, 200, 300, 400], "log10_rate_constant_cm3_per_molecule_and_s": {"hard spheres": [-9.6, -9.6, -9.6, -9.5]}, "ωB97M-V_log10_chance_per_collision": [0.0, 0.0, 0.0, 0.0], "ωB97M-V_limited_at_300_°C_by": "the reactants' meeting, so this is only a ceiling, and the need to line up can make the real rate far lower"}, "doubts": ["An open 5d shell has strong spin–orbit coupling, which is left out, and can move these energies by tens of kJ/mol."], "run_times": ["search over shapes, conformers and spins, with the learned potential OrbMol-v2, 4 runs (6 to 22 atoms): 16 to 98 s each on 4 vCPUs (AMD EPYC).", "ωB97X-D3(BJ) relaxations and vibrations, and single points in four functionals, in PySCF (6 atoms): 6,955 s on 16 vCPUs (AMD EPYC).", "ωB97X-D3(BJ) relaxations and vibrations, and single points in four functionals, in PySCF, 3 runs (12 to 22 atoms): 636 to 6,889 s each on 8 vCPUs (AMD EPYC).", "search for a reaction's path, with the learned potential OrbMol-v2 (28 atoms): 893 s on 16 vCPUs (AMD EPYC).", "ωB97X-D3(BJ) single points along a path, and a saddle search from its top, in PySCF (28 atoms): 23,701 s on 32 vCPUs (AMD EPYC).", "ωB97X-V single points along a path, in PySCF (28 atoms): 21,093 s on 32 vCPUs (AMD EPYC).", "ωB97X-D3(BJ) relaxation of a complex, its vibrations, and single points in four functionals, in PySCF, 2 runs (28 atoms): 14,090 to 14,563 s each on 32 vCPUs (AMD EPYC)."]}